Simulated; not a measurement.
{"formula": "La2NiAl4Ge2", "space_group": "I4/mmm", "property": "magnetic ground state among collinear orders", "method": {"name": "r²SCAN", "program": "dft", "known_error": "On metals with no moment on V to Ni or in an f shell in our tests, it told rightly whether a magnet has a net moment or is an antiferromagnet in 4 of 7, gave moments to 7 of 18 that have no magnetic order, and made weak magnets' moments several times too large. Its competing phases and elements may have used any of our builds. Put on one zero, their energies agreed within 0.13 meV per atom in nine of ten, but about one magnetic run in fifty ended in another state."}, "notes": ["The moments are spins alone, and a site's is that within a sphere whose radius is about 0.4 of its atom's shortest bond.", "r²SCAN can give a metal moments that are too large, or that the real one lacks, and can choose the wrong order."], "caution": "Some of these results are doubtful; see the notes after them.", "values": {"magnetic_order": "ferromagnetic", "kind_of_order_is_decided_in_this_method": true, "net_moment_μB_per_formula_unit": 1.02, "magnetisation_T": 0.065, "site_moments_μB": {"La": 0.16, "Ni": 0.03}, "spin_polarisation_at_fermi_level_percent": -25, "list_of_orders": [{"order": "parallel spins", "energy_meV_per_magnetic_atom": 0}, {"order": "spins opposed in all of the La–La pairs at 7.50 Å", "energy_meV_per_magnetic_atom": 7.2}, {"order": "no moments", "energy_meV_per_magnetic_atom": 32}]}, "structure": {"cell": {"a": 4.236, "c": 20.161}, "sites": [["La", "4e", 0, 0, 0.1861], ["Ni", "2a", 0, 0, 0], ["Al", "8g", 0, 0.5, 0.0639], ["Ge", "4e", 0, 0, 0.3503]], "relaxed_in": "r²SCAN", "starting_structure": "a guess, made by putting other elements into another crystal's structure, and relaxing or resizing it with learned potentials"}, "ground_state": {"method": "r²SCAN", "program": "dft", "energy_above_hull_meV_per_atom": 46}, "notes_on_the_results": {"notes": ["By their coarse meshes of k-points, the list's energies can be several meV off.", "The polarisation is averaged over about 0.1 eV, and is negative since it favours the minority spin.", "This is the lowest state found from nine collinear starts. The list's distances and energies, per La, are from rougher runs with fewer k-points, on the structure relaxed from parallel spins. With the full k-points, and relaxed only where that promised a gain, the best other state lies 5.7 meV per La higher."]}}